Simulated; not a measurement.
{"material": "P6₃mc InN(10-10) on Fm-3m ThO₂(111)", "family": "junctions of semiconductors and insulators", "design": {"substrate": "ThO2", "film": "InN", "fit": 1}, "method": "One abrupt interface between two stoichiometric slabs in vacuum, at 0 K, with the film strained to the substrate. Indices are on the axes of each space group's standard setting. Each crystal was relaxed beforehand in r²SCAN+rVV10 in VASP. The learned potential PET-MAD ranked its faces and endings, and with D3 chose the arrangement, and but for magnetic metals and some other magnets set the film's thinning and inner displacements and each slab's far face, which DFT holds as they are. r²SCAN+rVV10 in our DFT code (PAW, 480 eV, dipole correction) relaxed up to 6 Å on each side of the interface, and the same atoms of each slab alone, for up to three pairs of endings. The values are those of the pair with the highest work of separation less the cost of its two cuts, which is the potential's less what the bare slabs gain in DFT. Band edges are those of the unstrained bulk crystals in HSE06, plus any spin–orbit shift from r²SCAN in VASP, lined up by the atoms' potentials in each slab's middle, and followed to the interface along any field there.", "check_against_measurements": {"summary": "The valence offsets were compared with published measurements on 103 pairs, whatever face was measured, and the conduction offsets on 40, many of them derived from measured gaps. They were 0.91 and 0.93 eV off (root mean square). Half of the valence offsets were within 0.38 eV, but 19 missed by over 1 eV, and the worst by 3.9 eV. Sorted afterwards, those with a face that is said to be made neutral by a partly filled plane, or with a warning of a field, did no better than predicting no change, and those with a gap of over 6 eV were about 1.2 eV off. The work and the dipole are unchecked. About a fifth of the library was added after this comparison: most of its magnets, ordered alloys and semimetals, every crystal of over 24 atoms, and those with Pr, Nd or a noble gas.", "properties": {"valence offset": {"bar": "missed, with a mean error in a change of 0.92 eV, against a bar of 0.35 and 1.76 for predicting no change", "least_change_taken_as_resolved": "0.95 eV"}, "conduction offset": {"bar": "missed, with a mean error in a change of 0.70 eV, against a bar of 0.35 and 1.42 for predicting no change", "least_change_taken_as_resolved": "0.95 eV"}}}, "known_limit": "Our DFT code often warns that a k-mesh, which is shifted off Γ, lacks the crystal's symmetry. For 107 bulk crystals with that warning, the HSE06 gaps were within 0.1 eV of VASP's. Its effect on the slabs is untested.", "warnings": ["Nothing tests how far the two crystals would react in time, or whether this interface could be grown. Other faces, endings or oxygen contents can give very different values."], "caution": "Some of these results are doubtful; see the notes after them.", "substrate": {"formula": "ThO2", "space_group": "Fm-3m", "lattice_lengths_A": [5.59, 5.59, 5.59], "face": "(111)", "cells_in_the_ending": 1, "outer_planes_before_relaxing": "O, Th at 0.8 Å, O at 1.6 Å", "on_the_relaxed_bare_face": "each element's outermost atom lies at a depth of 0.0 Å for O and 0.8 Å for Th", "hse06_gap_eV": 6.03, "r2scan_rvv10_gap_without_spin_orbit_coupling_eV": 4.88, "spin_orbit_coupling_included": true, "bare_ionisation_energy_eV": 6.94, "bare_electron_affinity_eV": 0.9}, "film": {"formula": "InN", "space_group": "P6_3mc", "lattice_lengths_A": [3.54, 3.54, 5.723], "face": "(10-10)", "cells_in_the_ending": 1, "outer_planes_before_relaxing": "InN, InN at 1.0 Å", "on_the_relaxed_bare_face": "each element's outermost atom lies at a depth of 0.0 Å for N and 0.3 Å for In", "note": "The lattice lengths are the unstrained crystal's, and the bare levels the strained film's.", "hse06_gap_eV": 0.68, "r2scan_rvv10_gap_without_spin_orbit_coupling_eV": 0.04, "spin_orbit_coupling_included": true, "bare_ionisation_energy_eV": 5.97, "bare_electron_affinity_eV": 5.29}, "fit": "2 cells of InN(10-10) on 3 of ThO₂(111), with [1-213] along [1-21], in 40.6 Å² and 118 atoms; the film is strained by +3.6% and −3.3% in the plane and +0.3% along its normal", "values": {"valence_offset_eV": 1.78, "conduction_offset_eV": -3.57, "work_of_separation_J_per_m2": 1.18, "shortest_distance_across_A": 2.21, "interface_dipole_eV": 0.81, "alignment": "straddling (type I), with the lower conduction edge in InN and the higher valence edge in InN"}, "standard_errors": {}, "definitions": {"valence_offset_eV": "The film's valence edge less the substrate's.", "conduction_offset_eV": "The film's conduction edge less the substrate's.", "work_of_separation_J_per_m2": "The energy to part the interface into two relaxed slabs, with the film still strained.", "shortest_distance_across_A": "The shortest distance between an atom of the substrate and one of the film.", "interface_dipole_eV": "How far joining raises the film's levels against the substrate's, from where a common vacuum level puts them."}, "search": ["the learned potential PET-MAD, with D3's dispersion, relaxed 32 placings, and has a work of separation of 1.10 J/m² for this one", "ThO₂ ends, before relaxing and in one cell of its face, in O, Th at 0.8 Å, O at 1.6 Å", "InN ends, before relaxing and in one cell of its face, in InN, InN at 1.0 Å"], "other_endings": [], "bonding": "shortest distance across 2.21 Å (In–O, the film's atom first); contacts within 1.17 times their covalent radii and 0.7 Å of both atoms' shortest: In–O 4.9 per nm² at 2.21 Å, N–Th 4.9 per nm² at 2.63–2.76 Å", "structure": {"cell_A": [[0.0, 6.846, 0.0], [-5.929, -3.423, 0.0], [0.0, 0.0, 56.0]], "symbols": "O Th O O Th O O Th O O Th O O Th O O Th O O Th O O Th O O Th O O Th O O Th O O Th O O Th O O Th O O Th O O Th O O Th O O Th O In N In N In N In N In N In N In N In N In N In N In N In N In N In N In N In N In N In N In N In N In N In N In N In N In N In N In N In N In N In N In N In N", "substrate_atoms": 54, "positions_from_the_learned_potential_A": [[-3.96, 0.0, 6.97], [-1.98, 1.14, 7.7], [-3.95, 2.28, 8.55], [-1.98, 1.14, 10.06], [-3.95, 2.28, 10.87], [-3.95, -0.0, 11.69], [-3.95, 2.28, 13.3], [-3.95, -0.0, 14.11], [-1.98, 1.14, 14.92], [-3.95, -0.0, 16.53], [-1.98, 1.14, 17.34], [-3.95, 2.28, 18.14], [-1.97, 1.15, 19.76], [-3.98, 2.25, 20.58], [-3.94, 0.03, 21.37], [-3.91, 2.3, 22.97], [-3.95, 0.02, 23.92], [-1.81, 1.39, 24.58], [-0.0, 0.0, 6.97], [-3.96, -2.28, 7.7], [-0.0, 2.28, 8.55], [-3.95, 4.56, 10.06], [-0.0, 2.28, 10.87], [-5.93, 3.42, 11.69], [-5.93, -1.14, 13.3], [-5.93, 3.42, 14.11], [-3.95, 4.56, 14.92], [-5.93, 3.42, 16.53], [-3.95, 4.56, 17.34], [-5.93, -1.14, 18.14], [-3.95, 4.55, 19.76], [-5.89, -1.15, 20.59], [-0.03, 6.77, 21.38], [-5.84, -1.24, 22.87], [-0.02, 6.78, 23.83], [-4.06, -2.31, 24.72], [-1.98, 3.42, 6.97], [-0.0, 4.56, 7.7], [-1.98, -1.14, 8.55], [-5.93, 1.14, 10.06], [-1.98, -1.14, 10.87], [-1.98, 3.42, 11.69], [-1.98, 5.7, 13.3], [-1.98, 3.42, 14.11], [-5.93, 1.14, 14.92], [-1.98, 3.42, 16.53], [-5.93, 1.14, 17.34], [-1.98, 5.7, 18.14], [-0.0, 4.55, 19.74], [-1.99, -1.1, 20.56], [-1.95, 3.46, 21.36], [-2.07, -1.07, 23.0], [-1.95, 3.46, 23.64], [-0.02, 4.45, 24.2], [-0.75, 4.88, 48.72], [-4.72, -1.99, 49.03], [-0.65, 1.64, 48.08], [-1.73, -0.25, 47.98], [-5.11, 0.76, 45.9], [-3.23, 4.01, 45.98], [-5.09, -2.63, 44.93], [-0.26, 5.74, 44.9], [-0.65, 5.05, 42.89], [-4.71, -1.98, 42.9], [-0.65, 1.63, 41.84], [-1.75, -0.26, 41.83], [-5.1, 0.78, 39.81], [-3.23, 4.01, 39.82], [-5.1, -2.65, 38.76], [-0.27, 5.73, 38.76], [-0.65, 5.05, 36.74], [-4.71, -1.98, 36.74], [-0.65, 1.63, 35.69], [-1.75, -0.26, 35.68], [-5.1, 0.78, 33.66], [-3.23, 4.01, 33.67], [-5.1, -2.65, 32.61], [-0.27, 5.73, 32.6], [-0.66, 5.08, 30.59], [-4.69, -1.98, 30.58], [-0.65, 1.62, 29.59], [-1.76, -0.26, 29.51], [-5.27, 0.89, 27.45], [-3.02, 3.88, 27.58], [-4.91, -2.54, 26.77], [-0.22, 6.02, 26.42], [-3.72, -0.26, 48.72], [-1.76, 3.14, 49.03], [-3.61, 3.35, 48.08], [-4.7, 1.46, 47.98], [-2.14, -0.95, 45.9], [-0.27, 2.3, 45.98], [-2.13, 2.5, 44.93], [-3.22, 0.6, 44.9], [-3.62, -0.08, 42.89], [-1.75, 3.16, 42.9], [-3.62, 3.34, 41.84], [-4.71, 1.45, 41.83], [-2.13, -0.94, 39.81], [-0.27, 2.3, 39.82], [-2.14, 2.49, 38.76], [-3.23, 0.59, 38.76], [-3.62, -0.08, 36.74], [-1.75, 3.16, 36.74], [-3.62, 3.34, 35.69], [-4.71, 1.45, 35.68], [-2.13, -0.94, 33.66], [-0.27, 2.3, 33.67], [-2.14, 2.49, 32.61], [-3.23, 0.59, 32.6], [-3.63, -0.07, 30.57], [-1.72, 3.16, 30.62], [-3.59, 3.3, 29.61], [-4.74, 1.45, 29.5], [-2.1, -0.97, 27.47], [-0.31, 2.34, 27.53], [-2.24, 2.05, 26.7], [-3.49, 0.33, 26.44]], "relaxed_positions_A": [[-3.96, 0.0, 6.97], [-1.98, 1.14, 7.7], [-3.95, 2.28, 8.55], [-1.98, 1.14, 10.06], [-3.95, 2.28, 10.87], [-3.95, 0.0, 11.69], [-3.95, 2.28, 13.3], [-3.95, 0.0, 14.11], [-1.98, 1.14, 14.92], [-3.95, 0.0, 16.53], [-1.98, 1.14, 17.34], [-3.95, 2.28, 18.14], [-1.97, 1.15, 19.76], [-3.97, 2.26, 20.57], [-3.95, 0.03, 21.37], [-3.91, 2.3, 22.99], [-3.98, 0.02, 23.9], [-1.81, 1.41, 24.65], [-0.0, 0.0, 6.97], [-3.96, -2.28, 7.7], [-0.0, 2.28, 8.55], [-3.95, 4.56, 10.06], [-0.0, 2.28, 10.87], [-5.93, 3.42, 11.69], [-5.93, -1.14, 13.3], [-5.93, 3.42, 14.11], [-3.95, 4.56, 14.92], [-5.93, 3.42, 16.53], [-3.95, 4.56, 17.34], [-5.93, -1.14, 18.14], [-3.95, 4.56, 19.77], [-5.9, -1.15, 20.57], [-0.02, 6.78, 21.39], [-5.87, -1.22, 22.9], [-0.02, 6.78, 23.82], [-4.08, -2.31, 24.74], [-1.98, 3.42, 6.97], [-0.0, 4.56, 7.7], [-1.98, -1.14, 8.55], [-5.93, 1.14, 10.06], [-1.98, -1.14, 10.87], [-1.98, 3.42, 11.69], [-1.98, 5.7, 13.3], [-1.98, 3.42, 14.11], [-5.93, 1.14, 14.92], [-1.98, 3.42, 16.53], [-5.93, 1.14, 17.34], [-1.98, 5.7, 18.14], [-0.0, 4.56, 19.75], [-1.99, -1.11, 20.55], [-1.96, 3.46, 21.37], [-2.06, -1.07, 23.03], [-1.94, 3.46, 23.65], [-0.01, 4.46, 24.27], [-0.76, 4.87, 48.74], [-4.73, -2.0, 49.05], [-0.65, 1.63, 48.1], [-1.74, -0.26, 48.01], [-5.11, 0.75, 45.92], [-3.24, 4.0, 46.0], [-5.09, -2.64, 44.95], [-0.26, 5.73, 44.93], [-0.66, 5.04, 42.91], [-4.72, -1.98, 42.92], [-0.66, 1.62, 41.86], [-1.75, -0.27, 41.85], [-5.1, 0.77, 39.83], [-3.24, 4.01, 39.84], [-5.11, -2.66, 38.79], [-0.27, 5.72, 38.78], [-0.66, 5.04, 36.76], [-4.72, -1.98, 36.77], [-0.66, 1.62, 35.71], [-1.75, -0.27, 35.7], [-5.1, 0.77, 33.68], [-3.24, 4.01, 33.69], [-5.11, -2.66, 32.64], [-0.27, 5.72, 32.63], [-0.67, 5.07, 30.6], [-4.69, -1.99, 30.61], [-0.65, 1.62, 29.61], [-1.77, -0.26, 29.53], [-5.29, 0.9, 27.46], [-3.02, 3.87, 27.59], [-4.91, -2.52, 26.79], [-0.23, 6.05, 26.47], [-3.72, -0.27, 48.74], [-1.76, 3.13, 49.05], [-3.62, 3.34, 48.1], [-4.7, 1.45, 48.01], [-2.15, -0.96, 45.92], [-0.27, 2.29, 46.0], [-2.13, 2.49, 44.95], [-3.23, 0.59, 44.93], [-3.62, -0.09, 42.91], [-1.75, 3.15, 42.92], [-3.62, 3.33, 41.86], [-4.72, 1.44, 41.85], [-2.14, -0.95, 39.83], [-0.27, 2.29, 39.84], [-2.14, 2.48, 38.79], [-3.24, 0.58, 38.78], [-3.62, -0.09, 36.76], [-1.75, 3.15, 36.77], [-3.62, 3.33, 35.71], [-4.72, 1.44, 35.7], [-2.14, -0.95, 33.68], [-0.27, 2.29, 33.69], [-2.14, 2.48, 32.64], [-3.24, 0.58, 32.63], [-3.64, -0.07, 30.58], [-1.72, 3.15, 30.65], [-3.59, 3.3, 29.62], [-4.74, 1.45, 29.53], [-2.11, -0.98, 27.48], [-0.32, 2.35, 27.58], [-2.25, 2.01, 26.74], [-3.52, 0.31, 26.47]], "largest_force_eV_per_A": 0.045}, "notes_on_the_results": {"warnings": ["r²SCAN all but closes InN's gap, so its edges are less sure."]}, "run_times": ["structure search with the learned potential PET-MAD and D3 (118 atoms): 264 s on 16 vCPUs (AMD EPYC).", "r²SCAN+rVV10 potentials and edges of a bulk crystal in our DFT code, 2 runs (3 to 4 atoms): 4 s each on 16 vCPUs (AMD EPYC).", "HSE06 band edges of a bulk crystal in our DFT code, 2 runs (3 to 4 atoms): 6 s each on 16 vCPUs (AMD EPYC).", "r²SCAN+rVV10 relaxation of a slab in our DFT code, 3 runs (54 to 118 atoms): 83 to 442 s each on 16 vCPUs (AMD EPYC).", "r²SCAN+rVV10 single point of a slab in our DFT code, 3 runs (54 to 118 atoms): 34 to 188 s each on 16 vCPUs (AMD EPYC)."]}